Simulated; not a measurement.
{"film": "amorphous Ga–Zn oxide (Ga:Zn = 1:5)", "defect": "one added F", "series": "Added F atoms in amorphous Ga–Zn oxide (Ga:Zn = 1:5), from site to site", "method": "Plane-wave PAW DFT in our DFT code, at the one k-point (¼, ¼, ¼) and at the film's own fixed lattice. r²SCAN found the structures, with the middle of a smooth cutoff at 330 eV in the searches and then at 540 eV. HSE06, DD-PBE0 and HISS are single points at those structures, at 510 eV. DD-PBE0 has 1/ε∞ = 0.288 of exact exchange, by the film's calculated ε∞, and HISS is a double range-separated hybrid. An even number of electrons was relaxed without spin, and then tested for a lower magnetic state in r²SCAN, but not in the hybrids. \"HSE06, relaxed\" is no single point, but has each structure converged again in HSE06. At each charge DFT relaxed starting structures about the site. Where a first round of those gave a form of the wanted sort, with an even number of electrons, a learned potential proposed more. The lowest form of that sort was taken, which needn't be the lowest in the cell. Where hops were searched, it then settled, step by step, into any lower minimum that it reaches with its charge kept, either over less than 0.2 eV or, if that minimum is no hop away, by a way no higher than its lowest hop. The film wasn't annealed about it. Only the ion F⁻ was searched, between the film's atoms or in the place of an O that it pushes out. The first starts lay within about 3.5 Å of the chosen O, and were followed wherever they relaxed to. A hop moves the defect by over 1.5 Å, or changes which anions are bonded to each other. It keeps its charge all the way, and in r²SCAN has a barrier back of at least 0.15 eV. Ways on which the charge leaves for a band weren't aimed at, and don't count. A move of under 2.5 Å counts only if the ion both loses a metal and gains one. Changing places with an O was hardly searched. A hop may only cross the void that it's in, and leaving that can take several times as much, so the lowest doesn't show how mobile it is. A hop's barrier is r²SCAN's highest saddle over the start, with no zero-point energy or correction for images. Where it has several, those within 0.1 eV of that one were tested too, and some lower ones, as where its prefactor is large. Its rate adds the waiting time over any of them that lengthens the wait by a quarter or more in some method. An untested one may still be the slowest. A rate is along that one way, and counts no time in any minimum but the start. A hop's end may fall further. A single hop may be undone, so these aren't the activation energies of diffusion. Climbing-image nudged elastic bands (NEBs) ran towards the likeliest neighbouring minima. A saddle was sought at each hump, and any that converged was relaxed down both sides, until saddles, or NEBs with no hump, joined the two ends, or a few rounds had run. The lowest hops found are given, with each sort of end in turn. Rates are from harmonic transition-state theory with quantum modes and no thermal expansion, times Skodje and Truhlar's tunnelling factor for a parabolic barrier. A prefactor is one saddle's rate divided by exp(−barrier/kT), so it includes the zero-point energy, which the barrier leaves out. Every method's rate has r²SCAN's prefactor, in which any other mode within 15 cm⁻¹ of zero counts as 15. The modes are the whole cell's, at the lower cutoff. Structures and charges are r²SCAN's. A way that was still unjoined after a few rounds of NEBs was dropped, unless those put it under every joined hop, in which case more were run. In, Ga and Zn count as bonded to O, F or N within 2.65, 2.35 and 2.5 Å, and to Cl within 0.35 more. Two anions are bonded within 2.1 Å, or 2.3 with Cl. A metal's count of O leaves out an added O₂. Its bond to O is broken or made if it passes that length by 0.15 Å on both sides.", "film's_making": "The film is modelled by 7 cubic, periodic and stoichiometric cells of 150 atoms, with no surface and no hydrogen of their own. A learned potential cooled each from a melt, at 30 K/ps from 1,900 to 700 K, at no pressure. Most compositions were cooled more slowly, but those like this one then tend to crystallise. 1 more of this film's cells was dropped for beginning to crystallise. r²SCAN relaxed the cells to zero pressure, though a cube keeps a shear stress of about 1 GPa, and aged them: it put a vacancy (neutral, and +2) or a proton at each O, or a hydride beside each metal atom, relaxed, undid that and relaxed again, and kept any form that was over 0.04 eV lower with no O–O or metal–metal bond. A wider search can still find lower ones. A sputtered or ALD film isn't made so, and its structure may differ.", "known_errors": "At 14 sites of seven such defects in two compositions, r²SCAN's search was repeated with about twice the starts and paths. Two, of F and Cl in an O's place, found lower starts and hadn't ended. Of the others' 14 lowest barriers, eight stayed within 0.05 eV, and six fell, by 3 to 23%, so a lower hop is often missed. Converged again in cells four times as large, in r²SCAN at the lower cutoff, 13 barriers moved by 0.06 eV (root mean square; 4% of their mean), and one of them by about 20%. Another, which moves 26 atoms, didn't converge there. At the same structures, 94 r²SCAN barriers, none of them O₂'s, differed in VASP by 0.05 eV (root mean square; 4% of their mean), and the oxide ion's by 9%. Against the RPA at the same structures, 131 barriers of F, Cl, N₂ and the oxide ion differed by 8% in r²SCAN, 4% in HSE06, 5% in DD-PBE0 and 14% in HISS (root mean squares, over their mean of 1.3 eV). These defects' prefactors weren't tested, and nor was the harmonic approximation.", "lab_check": "We know of no measured barrier or rate that is surely this defect's, so these values are unchecked.", "cell": {"atoms": "Ga12 Zn60 O78", "side_Å": 12.46, "film's_density_g/cm³": 5.27}, "site": "cell 4, site 141, an O that was chosen at random, apart from its cell's others", "charges": [{"charge": "−1", "start": {"it_is": "a fluoride ion", "its_anions": [{"atom": "F", "its_metals_(and_how_many_O_each_has)": "Zn at 1.98 Å (3 O), Zn at 2.05 Å (3 O)", "Bader_charge_e": -0.8}]}, "search": "21 relaxations at neighbouring places, 13 NEBs and 15 saddles, some of which may be the same", "hops": [{"hop": "F moves to another place", "its_move_Å": 2.82, "its_metals": {"kept": "Zn", "lost": "Zn", "gained": "Zn"}, "saddles_on_the_way": 1, "film's_change": {"furthest_move": "F by 2.82 Å", "move_over_0.5_Å": "1 F and 2 Zn", "bonds_made": "2 Zn–O"}, "saddle": {"its_unstable_mode_moves_most": "F", "its_anions": [{"atom": "F", "its_metals_(and_how_many_O_each_has)": "Zn at 1.91 Å (3 O), Zn at 2.05 Å (3 O)", "Bader_charge_e": -0.81}], "atoms_within_3.5_Å_of_the_moving_F_xyz": "F 0.00 0.00 0.00; Zn 1.01 -0.47 1.55; Zn 0.21 -0.12 -2.03; O -1.11 1.25 -1.86; O 1.12 -1.80 -1.76; Ga -2.54 0.83 -0.80; O -0.32 0.28 2.76; O 1.15 -2.34 1.04; Zn -0.06 -2.88 -0.43; O -2.57 0.95 1.04; Ga -1.23 1.74 2.10; O -0.47 2.97 0.97; O 2.53 0.48 2.27; Zn 2.59 -2.25 -0.48; O -3.08 -0.92 -1.29", "imaginary_wavenumber_cm⁻¹": 95}, "end": {"it_is": "a fluoride ion", "its_anions": [{"atom": "F", "its_metals_(and_how_many_O_each_has)": "Zn at 2.06 Å (4 O), Zn at 2.08 Å (3 O)", "Bader_charge_e": -0.81}]}, "end_over_the_start_eV": {"r²SCAN": 0.22, "HSE06": 0.29, "DD-PBE0": 0.3, "HISS": 0.38, "HSE06, relaxed": 0.29}, "barrier_eV": {"r²SCAN": 0.54, "HSE06": 0.58, "DD-PBE0": 0.58, "HISS": 0.58, "HSE06, relaxed": 0.6}, "barrier's_range_across_methods": {"eV": 0.05, "percent_of_their_mean": 9}, "zero-point_change_eV": 0.0, "rates": {"100 °C": {"prefactor_THz": 0.73, "log10_of_the_rate_per_second": {"r²SCAN": 4.6, "HSE06": 4.0, "DD-PBE0": 4.0, "HISS": 4.0, "HSE06, relaxed": 3.8}, "range_in_decades": 0.7}, "250 °C": {"prefactor_THz": 0.75, "log10_of_the_rate_per_second": {"r²SCAN": 6.7, "HSE06": 6.2, "DD-PBE0": 6.3, "HISS": 6.2, "HSE06, relaxed": 6.1}, "range_in_decades": 0.5}, "400 °C": {"prefactor_THz": 0.76, "log10_of_the_rate_per_second": {"r²SCAN": 7.8, "HSE06": 7.5, "DD-PBE0": 7.5, "HISS": 7.5, "HSE06, relaxed": 7.4}, "range_in_decades": 0.4}}}, {"hop": "F moves to another place", "its_move_Å": 1.97, "its_metals": {"kept": "none", "lost": "Zn2", "gained": "Zn2"}, "saddles_on_the_way": 1, "at_the_highest": "a rearrangement on the way", "film's_change": {"furthest_move": "F by 1.97 Å", "move_over_0.5_Å": "1 F, 1 O and 3 Zn", "bonds_broken": "2 Zn–O", "bonds_made": "1 Zn–O"}, "saddle": {"its_unstable_mode_moves_most": "O", "its_anions": [{"atom": "F", "its_metals_(and_how_many_O_each_has)": "Zn at 1.99 Å (3 O), Zn at 2.07 Å (3 O)", "Bader_charge_e": -0.8}], "moving_O's_metals": "Zn at 1.89 Å (4 O), Zn at 1.95 Å (5 O), Zn at 2.03 Å (4 O)", "atoms_within_3.5_Å_of_the_moving_O_xyz": "O 0.00 0.00 0.00; Zn -0.85 1.19 -1.19; Zn 1.59 -0.91 0.68; Zn -1.04 -1.52 0.85; O 0.18 -1.08 2.35; Zn 0.11 0.80 2.58; Zn 1.55 0.17 -2.26; O -2.08 -1.83 -0.73; O 2.75 -0.47 -1.00; F 1.94 2.34 -0.58; O 0.37 1.67 -2.67; O -1.87 2.59 -0.38", "imaginary_wavenumber_cm⁻¹": 107}, "end": {"it_is": "a fluoride ion", "its_anions": [{"atom": "F", "its_metals_(and_how_many_O_each_has)": "Zn at 1.99 Å (3 O), Zn at 2.06 Å (3 O)", "Bader_charge_e": -0.8}]}, "end_over_the_start_eV": {"r²SCAN": 0.46, "HSE06": 0.53, "DD-PBE0": 0.58, "HISS": 0.69, "HSE06, relaxed": 0.53}, "barrier_eV": {"r²SCAN": 0.61, "HSE06": 0.67, "DD-PBE0": 0.7, "HISS": 0.78, "HSE06, relaxed": 0.67}, "barrier's_range_across_methods": {"eV": 0.17, "percent_of_their_mean": 25}, "zero-point_change_eV": -0.05, "rates": {"100 °C": {"prefactor_THz": 41.0, "log10_of_the_rate_per_second": {"r²SCAN": 5.4, "HSE06": 4.6, "DD-PBE0": 4.2, "HISS": 3.1, "HSE06, relaxed": 4.5}, "range_in_decades": 2.3}, "250 °C": {"prefactor_THz": 34.0, "log10_of_the_rate_per_second": {"r²SCAN": 7.6, "HSE06": 7.1, "DD-PBE0": 6.8, "HISS": 6.0, "HSE06, relaxed": 7.1}, "range_in_decades": 1.6}, "400 °C": {"prefactor_THz": 32.0, "log10_of_the_rate_per_second": {"r²SCAN": 8.9, "HSE06": 8.5, "DD-PBE0": 8.3, "HISS": 7.7, "HSE06, relaxed": 8.5}, "range_in_decades": 1.3}}}], "barriers_of_the_other_hops_that_were_found,_in_r²SCAN_at_the_lower_cutoff_eV": [1.8, 2.09]}], "note_on_the_runs": "A run of rough relaxations has up to four, with the time of all and the steps of the longest.", "run_times": ["rough r²SCAN relaxations of a search, in our DFT code, 6 runs (151 atoms): 87 to 885 s each on 4 vCPUs (AMD EPYC, AMD EPYC 9755, Intel Xeon).", "rough r²SCAN bands, with their saddles and descents, in our DFT code, 13 runs (151 atoms): 249 to 3,733 s each on 4 vCPUs (AMD EPYC, AMD EPYC 9755, Intel Xeon).", "r²SCAN saddle search and single point, in our DFT code, 2 runs (151 atoms): 222 to 229 s each on 8 vCPUs (AMD EPYC 9755).", "single points in HSE06, DD-PBE0, HISS, with the search for lower states, in our DFT code, 4 runs (151 atoms): 38 to 52 s each on one H100.", "HSE06 saddle search and single point, in our DFT code, 2 runs (151 atoms): 25 to 39 s each on one H100.", "r²SCAN relaxation and single point, in our DFT code, 2 runs (151 atoms): 184 to 268 s each on 8 vCPUs (AMD EPYC 9755, Intel Xeon 6975P-C).", "HSE06 relaxation and single point, in our DFT code, 2 runs (151 atoms): 28 to 31 s each on one H100.", "the whole cell's rough r²SCAN force constants, by finite differences, in our DFT code, 3 runs (151 atoms): 149 to 165 s each on one H100."]}